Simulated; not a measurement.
{"subject": "Diffusion of the Al vacancy along the Σ9 (221)[1-10] symmetric tilt boundary of RuAl (CsCl type)", "series": ["Vacancies, alone or with a guest, diffusing along the Σ9 (221)[1-10] symmetric tilt boundary of RuAl (CsCl type), in which the moving element changes", "Diffusion of the Al vacancy along grain boundaries of RuAl (CsCl type), in which the boundary changes"], "method": "Plane-wave PAW r²SCAN, at a cutoff of 450 eV, with no spin–orbit coupling, zero-point energy, tunnelling or entropy. The periodic cell has 144 sites and one defect, 8.9 Å from its images. Its size is fixed, as are the atoms at its second boundary, 12.2 Å away. The perfect crystal's cell has 128 sites, and meshes that are about as dense. A learned potential proposed the defect's forms and the hops between them, some of several atoms at once, within about 4.5 Å of the boundary. An optimiser of ours then relaxed on r²SCAN's forces the forms that might be lowest, and the forms and saddles of the lowest routes, aiming at 0.03 eV/Å, on 5 k-points and with a Gaussian smearing of 0.25 eV. Those runs had no spin. Each relaxed hop was traced from end to end, in steps that move no atom by more than about 1 Å, so a short one may have no points but its ends and its top. No frequencies were calculated. Each energy is a single point on 30 k-points, with a search for lower electronic states, extrapolated from a smearing of 0.15 eV. There the program solves a few k-points and interpolates to the rest, and the search's trials take a coarser mesh. The other methods are such single points on r²SCAN's deciding structures, on 30 k-points, scaled to their own volume of RuAl: PBEsol (360 eV, lengths × 0.9975) and RPBE (360 eV, lengths × 1.0131). Lengths, charges and moments are r²SCAN's. A route is a chain of hops that carries the defect on without end, at least partly along the named direction, and its migration barrier is its highest point over that defect's lowest form. Either element could hop into the vacancy, making antisites near it (up to three in the search's starts), so the defect is any such group that lacks one Al atom, and it travels whole. Routes that need a second vacancy are left out. The clean boundary has the crystal's composition, and a strongly bound defect may mean that a real one doesn't. Each migration barrier counts from the lowest state in its own cell, so where the boundary binds the mover it can have a higher one than the crystal and still carry more.", "known_errors": "In random cases without a gap, a second search, twice as hard and on another potential, changed the easiest direction's value by 0.03 eV on average (2% of the mean value), and by over 0.1 eV in 4 of 32, and the other direction's by 0.02 eV on average (1% of the mean value), and by over 0.1 eV in 3 of 32. In tests, mostly of metals' grain boundaries, a new search in a cell of about twice the area changed the easiest direction's value by 0.15 eV on average (8% of the mean value), and by over 0.1 eV in 7 of 12, and the other direction's by 0.13 eV on average (6% of the mean value), and by over 0.1 eV in 3 of 11. One ordered boundary or interface at 0 K isn't a real one, which is more disordered and has many routes. ", "lab_check": "Too few measurements could be compared to pass or fail our migration barriers in conducting compounds. The mean error of r²SCAN was 1.56 eV for 3 loosely measured activation energies of guests in films of TiN (205% of their size, with all of ours too high). Such measurements disagree widely, and a film may have open gaps between its grains.", "clean_boundary": {"method": "r²SCAN", "crystal": "CsCl type", "sigma": 9, "disorientation_deg": 38.94, "energy_J_m2": 1.582, "excess_volume_A": 0.28, "work_of_separation_J_m2": 3.98, "roomiest_hole_radius_A": 2.03, "roomiest_hole_radius_in_the_bulk_A": 1.67, "repeat_in_coincidence_cells": 1, "found_by": "A search of 1,009 trials on interatomic potentials, ranked by the learned PET-MAD, varied the grains' slide, the boundary's number of atoms and its repeat, at the crystal's composition. r²SCAN relaxed the lowest candidates, and this is the lowest of those that ended soundly, or the simplest that ties with it. Another form lies within 3% of its energy."}, "doubts": ["Some of these results are doubtful; see the notes after them."], "in_the_perfect_crystal": [{"defect": "the Al vacancy", "searched": {"PET-MAD": {"starts": 131, "forms": 96, "paths": 316}, "r²SCAN": {"forms": 9, "paths": 2, "further_tops_looked_at": 2}}, "forms": [{"form": "A", "antisites": ["Ru on Al, 4.9 Å from the empty site"], "element_of_the_empty_site": "Ru", "emptiest_Ru_site_before_it_was_emptied": {"neighbours_A": {"Al": [2.58, 2.58, 2.58, 2.58, 2.58, 2.58, 2.58, 2.58], "Ru": [2.98, 2.98, 2.98, 2.98, 2.98, 2.98]}, "next_atom_beyond_those_A": 4.22, "Voronoi_volume_A3": 13.3}, "nearest_atom_to_that_site_now_A": 2.59, "over_the_lowest_form_eV": {"r²SCAN": 0.0}}, {"form": "B", "antisites": ["Ru on Al, 2.6 Å from the empty site"], "element_of_the_empty_site": "Ru", "emptiest_Ru_site_before_it_was_emptied": {"neighbours_A": {"Al": [2.58, 2.58, 2.58, 2.58, 2.58, 2.58, 2.58, 2.58], "Ru": [2.98, 2.98, 2.98, 2.98, 2.98, 2.98]}, "next_atom_beyond_those_A": 4.22, "Voronoi_volume_A3": 13.3}, "nearest_atom_to_that_site_now_A": 2.34, "over_the_lowest_form_eV": {"r²SCAN": 0.01}}, {"form": "C", "emptiest_Al_site_before_it_was_emptied": {"neighbours_A": {"Ru": [2.58, 2.58, 2.58, 2.58, 2.58, 2.58, 2.58, 2.58], "Al": [2.98, 2.98, 2.98, 2.98, 2.98, 2.98]}, "next_atom_beyond_those_A": 4.22, "Voronoi_volume_A3": 13.3}, "nearest_atom_to_that_site_now_A": 2.48, "over_the_lowest_form_eV": {"r²SCAN": 0.76}}, {"form": "D", "antisites": ["Al on Ru, 3.0 Å from the empty site", "Ru on Al, 2.6 Å from the empty site", "Ru on Al, 2.6 Å from the empty site"], "element_of_the_empty_site": "Ru", "emptiest_Ru_site_before_it_was_emptied": {"neighbours_A": {"Al": [2.58, 2.58, 2.58, 2.58, 2.58, 2.58, 2.58, 2.58], "Ru": [2.98, 2.98, 2.98, 2.98, 2.98, 2.98]}, "next_atom_beyond_those_A": 4.22, "Voronoi_volume_A3": 13.3}, "nearest_atom_to_that_site_now_A": 2.39, "over_the_lowest_form_eV": {"r²SCAN": 1.12}}, {"form": "E", "antisites": ["Al on Ru, 4.2 Å from the empty site", "Ru on Al, 2.6 Å from the empty site", "Ru on Al, 2.6 Å from the empty site"], "element_of_the_empty_site": "Ru", "emptiest_Ru_site_before_it_was_emptied": {"neighbours_A": {"Al": [2.58, 2.58, 2.58, 2.58, 2.58, 2.58, 2.58, 2.58], "Ru": [2.98, 2.98, 2.98, 2.98, 2.98, 2.98]}, "next_atom_beyond_those_A": 4.22, "Voronoi_volume_A3": 13.3}, "nearest_atom_to_that_site_now_A": 2.31, "over_the_lowest_form_eV": {"r²SCAN": 1.13}}, {"form": "F", "antisites": ["Al on Ru, 4.2 Å from the empty site", "Ru on Al, 2.6 Å from the empty site", "Ru on Al, 2.6 Å from the empty site"], "element_of_the_empty_site": "Ru", "emptiest_Ru_site_before_it_was_emptied": {"neighbours_A": {"Al": [2.58, 2.58, 2.58, 2.58, 2.58, 2.58, 2.58, 2.58], "Ru": [2.98, 2.98, 2.98, 2.98, 2.98, 2.98]}, "next_atom_beyond_those_A": 4.22, "Voronoi_volume_A3": 13.3}, "nearest_atom_to_that_site_now_A": 2.3, "over_the_lowest_form_eV": {"r²SCAN": 1.36}}, {"form": "G", "antisites": ["Al on Ru, 3.0 Å from the empty site", "Ru on Al, 2.6 Å from the empty site", "Ru on Al, 4.9 Å from the empty site"], "element_of_the_empty_site": "Ru", "emptiest_Ru_site_before_it_was_emptied": {"neighbours_A": {"Al": [2.58, 2.58, 2.58, 2.58, 2.58, 2.58, 2.58, 2.58], "Ru": [2.98, 2.98, 2.98, 2.98, 2.98, 2.98]}, "next_atom_beyond_those_A": 4.22, "Voronoi_volume_A3": 13.3}, "nearest_atom_to_that_site_now_A": 2.54, "over_the_lowest_form_eV": {"r²SCAN": 1.44}}, {"form": "H", "antisites": ["Al on Ru, 3.0 Å from the empty site", "Ru on Al, 2.6 Å from the empty site", "Ru on Al, 2.6 Å from the empty site"], "element_of_the_empty_site": "Ru", "emptiest_Ru_site_before_it_was_emptied": {"neighbours_A": {"Al": [2.58, 2.58, 2.58, 2.58, 2.58, 2.58, 2.58, 2.58], "Ru": [2.98, 2.98, 2.98, 2.98, 2.98, 2.98]}, "next_atom_beyond_those_A": 4.22, "Voronoi_volume_A3": 13.3}, "nearest_atom_to_that_site_now_A": 2.35, "over_the_lowest_form_eV": {"r²SCAN": 1.72}}], "main_hops": [{"hop": 1, "between_forms": ["C", "B"], "atoms_that_move_A": [["Ru", 2.24]], "Ru_at_the_top": {"neighbours_A": {"Ru": [2.47, 2.48, 2.48], "Al": [2.61, 2.61, 2.61]}, "next_atom_beyond_those_A": 3.16, "Voronoi_volume_A3": 16.4, "Bader_charge_e": -0.6, "moment_muB": 0.2}, "top_over_its_two_ends_eV": {"r²SCAN": [0.73, 1.49]}, "top_over_the_lowest_form_eV": {"r²SCAN": 1.5}}, {"hop": 2, "between_forms": ["H", "B"], "atoms_that_move_A": [["Al", 2.66], ["Ru", 2.37]], "Al_at_the_top": {"neighbours_A": {"Ru": [2.53, 2.59, 2.7, 2.7, 2.83, 3.02, 3.03], "Al": [2.65, 2.69, 2.69, 2.73, 2.75, 2.76]}, "next_atom_beyond_those_A": 4.09, "Voronoi_volume_A3": 13.9, "Bader_charge_e": 1.49, "moment_muB": -0.0}, "top_over_its_two_ends_eV": {"r²SCAN": [0.89, 2.6]}, "top_over_the_lowest_form_eV": {"r²SCAN": 2.61}}], "lowest_route_in_any_direction": {"hops_in_a_repeat": 4, "repeat_A": 4.21, "highest_hop": 2, "migration_barrier_eV": {"r²SCAN": 2.61, "PBEsol": 2.68, "RPBE": 2.48}}}], "at_the_boundary": [{"defect": "the Al vacancy", "searched": {"PET-MAD": {"starts": 790, "forms": 261, "paths": 376}, "r²SCAN": {"forms": 13, "paths": 8, "further_tops_looked_at": 3}}, "forms": [{"form": "A", "antisites": ["Ru on Al, 2.3 Å from the empty site"], "element_of_the_empty_site": "Ru", "emptiest_Ru_site_before_it_was_emptied": {"height_A": 2.19, "neighbours_A": {"Al": [2.34, 2.51, 2.51, 2.56, 2.56, 2.56, 2.58, 3.03], "Ru": [2.89, 2.98, 2.98, 3.11, 3.12, 3.12]}, "next_atom_beyond_those_A": 4.07, "Voronoi_volume_A3": 13.3}, "nearest_atom_to_that_site_now_A": 2.03, "over_the_lowest_form_eV": {"r²SCAN": 0.0}}, {"form": "B", "emptiest_Al_site_before_it_was_emptied": {"height_A": 0.0, "neighbours_A": {"Ru": [2.34, 2.34, 2.5, 2.5, 2.59, 2.59], "Al": [2.75, 2.75, 2.75, 2.75, 2.91]}, "next_atom_beyond_those_A": 3.9, "Voronoi_volume_A3": 12.7}, "nearest_atom_to_that_site_now_A": 1.93, "over_the_lowest_form_eV": {"r²SCAN": 0.08}}, {"form": "C", "antisites": ["Ru on Al, 3.0 Å from the empty site"], "element_of_the_empty_site": "Ru", "emptiest_Ru_site_before_it_was_emptied": {"height_A": 2.19, "neighbours_A": {"Al": [2.34, 2.51, 2.51, 2.56, 2.56, 2.56, 2.58, 3.03], "Ru": [2.89, 2.98, 2.98, 3.11, 3.12, 3.12]}, "next_atom_beyond_those_A": 4.07, "Voronoi_volume_A3": 13.3}, "nearest_atom_to_that_site_now_A": 1.93, "over_the_lowest_form_eV": {"r²SCAN": 0.09}}, {"form": "D", "antisites": ["Ru on Al, 5.2 Å from the empty site"], "element_of_the_empty_site": "Ru", "emptiest_Ru_site_before_it_was_emptied": {"height_A": 2.19, "neighbours_A": {"Al": [2.34, 2.51, 2.51, 2.56, 2.56, 2.56, 2.58, 3.03], "Ru": [2.89, 2.98, 2.98, 3.11, 3.12, 3.12]}, "next_atom_beyond_those_A": 4.07, "Voronoi_volume_A3": 13.3}, "nearest_atom_to_that_site_now_A": 1.99, "over_the_lowest_form_eV": {"r²SCAN": 0.23}}, {"form": "E", "antisites": ["Ru on Al, 2.6 Å from the empty site"], "element_of_the_empty_site": "Ru", "emptiest_Ru_site_before_it_was_emptied": {"height_A": 2.19, "neighbours_A": {"Al": [2.34, 2.51, 2.51, 2.56, 2.56, 2.56, 2.58, 3.03], "Ru": [2.89, 2.98, 2.98, 3.11, 3.12, 3.12]}, "next_atom_beyond_those_A": 4.07, "Voronoi_volume_A3": 13.3}, "nearest_atom_to_that_site_now_A": 1.98, "over_the_lowest_form_eV": {"r²SCAN": 0.27}}, {"form": "F", "antisites": ["Al on Ru, 3.1 Å from the empty site", "Ru on Al, 2.6 Å from the empty site", "Ru on Al, 2.6 Å from the empty site"], "element_of_the_empty_site": "Ru", "emptiest_Ru_site_before_it_was_emptied": {"height_A": 2.19, "neighbours_A": {"Al": [2.34, 2.51, 2.51, 2.56, 2.56, 2.56, 2.58, 3.03], "Ru": [2.89, 2.98, 2.98, 3.11, 3.12, 3.12]}, "next_atom_beyond_those_A": 4.07, "Voronoi_volume_A3": 13.3}, "nearest_atom_to_that_site_now_A": 1.86, "over_the_lowest_form_eV": {"r²SCAN": 0.31}}, {"form": "G", "antisites": ["Ru on Al, 2.8 Å from the empty site"], "element_of_the_empty_site": "Ru", "emptiest_Ru_site_before_it_was_emptied": {"height_A": 1.27, "neighbours_A": {"Al": [2.5, 2.5, 2.57, 2.68, 2.68, 2.77, 2.77], "Ru": [2.53, 2.75, 2.75, 2.95, 3.11]}, "next_atom_beyond_those_A": 3.95, "Voronoi_volume_A3": 13.8}, "nearest_atom_to_that_site_now_A": 2.23, "over_the_lowest_form_eV": {"r²SCAN": 0.37}}, {"form": "H", "antisites": ["Ru on Al, 2.5 Å from the empty site"], "element_of_the_empty_site": "Ru", "emptiest_Ru_site_before_it_was_emptied": {"height_A": 1.27, "neighbours_A": {"Al": [2.5, 2.5, 2.57, 2.68, 2.68, 2.77, 2.77], "Ru": [2.53, 2.75, 2.75, 2.95, 3.11]}, "next_atom_beyond_those_A": 3.95, "Voronoi_volume_A3": 13.8}, "nearest_atom_to_that_site_now_A": 2.12, "over_the_lowest_form_eV": {"r²SCAN": 0.4}}, {"form": "I", "antisites": ["Al on Ru, 2.5 Å from the empty site", "Ru on Al, 4.0 Å from the empty site"], "element_of_the_empty_site": "Al", "emptiest_Al_site_before_it_was_emptied": {"height_A": 0.0, "neighbours_A": {"Ru": [2.34, 2.34, 2.5, 2.5, 2.59, 2.59], "Al": [2.75, 2.75, 2.75, 2.75, 2.91]}, "next_atom_beyond_those_A": 3.9, "Voronoi_volume_A3": 12.7}, "nearest_atom_to_that_site_now_A": 1.76, "over_the_lowest_form_eV": {"r²SCAN": 0.77}}, {"form": "J", "emptiest_Al_site_before_it_was_emptied": {"height_A": 1.67, "neighbours_A": {"Ru": [2.52, 2.56, 2.56, 2.58, 2.65, 2.68, 2.68], "Al": [2.75, 2.75, 2.82, 3.01, 3.01]}, "next_atom_beyond_those_A": 3.32, "Voronoi_volume_A3": 14.1}, "nearest_atom_to_that_site_now_A": 2.32, "over_the_lowest_form_eV": {"r²SCAN": 1.07}}, {"form": "K", "emptiest_Al_site_before_it_was_emptied": {"height_A": 0.0, "neighbours_A": {"Ru": [2.53, 2.53, 2.77, 2.77, 2.77, 2.77, 3.02, 3.02, 3.03, 3.03], "Al": [2.91]}, "next_atom_beyond_those_A": 3.32, "Voronoi_volume_A3": 16.3}, "nearest_atom_to_that_site_now_A": 2.41, "over_the_lowest_form_eV": {"r²SCAN": 1.22}}, {"form": "L", "antisites": ["Al on Ru, 2.5 Å from the empty site", "Ru on Al, 2.5 Å from the empty site", "Ru on Al, 2.8 Å from the empty site"], "element_of_the_empty_site": "Ru", "emptiest_Ru_site_before_it_was_emptied": {"height_A": 1.27, "neighbours_A": {"Al": [2.5, 2.5, 2.57, 2.68, 2.68, 2.77, 2.77], "Ru": [2.53, 2.75, 2.75, 2.95, 3.11]}, "next_atom_beyond_those_A": 3.95, "Voronoi_volume_A3": 13.8}, "nearest_atom_to_that_site_now_A": 2.21, "over_the_lowest_form_eV": {"r²SCAN": 1.38}}], "main_hops": [{"hop": 1, "between_forms": ["J", "B"], "atoms_that_move_A": [["Al", 2.64]], "Al_at_the_top": {"height_A": 0.41, "neighbours_A": {"Ru": [2.34, 2.38, 2.4, 2.5, 2.73], "Al": [2.55]}, "next_atom_beyond_those_A": 3.17, "Voronoi_volume_A3": 16.1, "Bader_charge_e": 1.87, "moment_muB": 0.0}, "top_over_its_two_ends_eV": {"r²SCAN": [0.55, 1.54]}, "top_over_the_lowest_form_eV": {"r²SCAN": 1.62}}, {"hop": 2, "between_forms": ["L", "I"], "atoms_that_move_A": [["Ru", 1.85]], "Ru_at_the_top": {"height_A": 0.55, "neighbours_A": {"Al": [2.37, 2.48, 2.55], "Ru": [2.55]}, "next_atom_beyond_those_A": 2.9, "Voronoi_volume_A3": 16.2, "moment_muB": 0.44}, "top_over_its_two_ends_eV": {"r²SCAN": [0.26, 0.87]}, "top_over_the_lowest_form_eV": {"r²SCAN": 1.64}}, {"hop": 3, "between_forms": ["G", "K"], "atoms_that_move_A": [["Ru", 2.39]], "Ru_at_the_top": {"height_A": 0.96, "neighbours_A": {"Ru": [2.43, 2.5, 2.52], "Al": [2.51, 2.62, 2.85, 3.08]}, "next_atom_beyond_those_A": 3.22, "Voronoi_volume_A3": 17.8, "Bader_charge_e": -0.67}, "top_over_its_two_ends_eV": {"r²SCAN": [1.74, 0.89]}, "top_over_the_lowest_form_eV": {"r²SCAN": 2.12}}, {"hop": 4, "between_forms": ["B", "K"], "atoms_that_move_A": [["Al", 2.85]], "Al_at_the_top": {"height_A": 0.0, "neighbours_A": {"Ru": [2.31, 2.31, 2.35, 2.35]}, "next_atom_beyond_those_A": 3.15, "Voronoi_volume_A3": 17.4, "Bader_charge_e": 1.95}, "top_over_its_two_ends_eV": {"r²SCAN": [2.05, 0.91]}, "top_over_the_lowest_form_eV": {"r²SCAN": 2.13}}, {"hop": 5, "between_forms": ["L", "H"], "atoms_that_move_A": [["Al", 2.52], ["Ru", 2.43]], "Al_at_the_top": {"height_A": 1.18, "neighbours_A": {"Ru": [2.27, 2.29, 2.53, 2.61, 2.68, 2.75], "Al": [2.51, 2.66]}, "next_atom_beyond_those_A": 3.21, "Voronoi_volume_A3": 14.0, "Bader_charge_e": 1.82, "moment_muB": -0.0}, "top_over_its_two_ends_eV": {"r²SCAN": [1.0, 1.98]}, "top_over_the_lowest_form_eV": {"r²SCAN": 2.38}}], "lowest_route_along_[1-10]": {"hops_in_a_repeat": 2, "repeat_A": {"[1-10]": 4.22, "[11-4]": 0.0}, "highest_hop": 1, "migration_barrier_eV": {"r²SCAN": 1.62, "PBEsol": 1.66, "RPBE": 1.49}}, "lowest_route_along_[11-4]": {"hops_in_a_repeat": 6, "repeat_A": {"[1-10]": 2.11, "[11-4]": 6.33}, "highest_hop": 5, "migration_barrier_eV": {"r²SCAN": 2.38, "PBEsol": 2.37, "RPBE": 2.19}}}], "result": {"in the perfect crystal": {"migration_barrier_eV": {"r²SCAN": 2.61, "PBEsol": 2.68, "RPBE": 2.48}}, "along [1-10]": {"migration_barrier_eV": {"r²SCAN": 1.62, "PBEsol": 1.66, "RPBE": 1.49}}, "along [11-4]": {"migration_barrier_eV": {"r²SCAN": 2.38, "PBEsol": 2.37, "RPBE": 2.19}}, "segregation_energy_eV_negative_if_bound": {"r²SCAN": -1.14, "PBEsol": -1.22, "RPBE": -1.14}, "easiest_top_over_the_lowest_state_in_the_perfect_crystal_eV": {"r²SCAN": 0.48, "PBEsol": 0.44, "RPBE": 0.35}, "easiest_direction_less_the_perfect_crystal_eV": {"r²SCAN": -0.99, "PBEsol": -1.03, "RPBE": -0.99}, "agreement": "The methods agree on the sign. In r²SCAN, PBEsol and RPBE the migration barrier is lower along the boundary. They span 0.04 eV, or 4% of the largest.", "with_the_segregation_energy_counted": {"about": "That difference plus the segregation energy is the change in the activation energy of the flux that this defect carries, while it's dilute and in equilibrium with the perfect crystal. A strongly bound one soon fills its sites, and then gains less. Another defect may carry more.", "easiest_direction_less_the_perfect_crystal_eV": {"r²SCAN": -2.13, "PBEsol": -2.24, "RPBE": -2.13}, "agreement": "The methods agree on the sign. In r²SCAN, PBEsol and RPBE that flux has a lower activation energy along the boundary. They span 0.11 eV, or 5% of the largest."}, "log10_rates": {"about": "The common logarithm of (kT/h) exp(−E/kT), per second, with that migration barrier as E. The prefactor is assumed, and entropies and correlation are left out, so it may be off by a few powers of ten. It's for a defect that is already there.", "at_100_C": {"easiest direction": {"r²SCAN": -9.0, "PBEsol": -9.5, "RPBE": -7.2, "spread": 2.3}, "perfect crystal": {"r²SCAN": -22.4, "PBEsol": -23.3, "RPBE": -20.6, "spread": 2.7}}, "at_400_C": {"easiest direction": {"r²SCAN": 1.0, "PBEsol": 0.7, "RPBE": 2.0, "spread": 1.3}, "perfect crystal": {"r²SCAN": -6.4, "PBEsol": -6.9, "RPBE": -5.4, "spread": 1.5}}}}, "structures": {"of": "the Al vacancy, at the boundary, relaxed in r²SCAN", "cell_A": [[6.328, 6.328, 0.0], [-6.328, 6.328, 0.0], [0.0, 0.0, 24.4298]], "boundary_at_z_A": 12.21, "symbols": "Ru Ru Ru Ru Ru Ru Ru Ru Ru Al Al Al Al Al Al Al Al Al Al Al Al Ru Ru Ru Ru Ru Ru Ru Ru Ru Ru Ru Ru Ru Ru Ru Ru Ru Ru Ru Ru Ru Ru Ru Ru Ru Ru Ru Ru Ru Ru Ru Ru Ru Ru Ru Ru Ru Ru Ru Ru Ru Ru Ru Ru Ru Ru Ru Ru Ru Ru Ru Ru Ru Ru Ru Ru Ru Ru Ru Ru Ru Ru Ru Al Al Al Al Al Al Al Al Al Al Al Al Al Al Al Al Al Al Al Al Al Al Al Al Al Al Al Al Al Al Al Al Al Al Al Al Al Al Al Al Al Al Al Al Al Al Al Al Al Al Al Al Al Al Al Al Al Al Al", "lowest_form_A": [[-0.0, 10.54, 0.0], [-0.0, 7.88, 1.26], [-0.0, 7.88, 23.16], [2.11, 4.21, 0.0], [2.11, 1.55, 1.26], [2.11, 1.55, 23.16], [4.22, 10.54, 0.0], [4.22, 7.88, 1.26], [4.22, 7.88, 23.16], [2.11, 9.14, 0.0], [2.11, 12.05, 0.0], [-0.0, 12.6, 1.67], [-0.0, 12.6, 22.76], [4.22, 2.82, 0.0], [4.22, 5.72, 0.0], [2.11, 6.27, 1.67], [2.11, 6.27, 22.76], [6.33, 9.14, 0.0], [6.33, 12.05, 0.0], [4.22, 12.6, 1.67], [4.22, 12.6, 22.76], [2.11, 11.24, 2.19], [2.11, 8.45, 2.94], [0.0, 11.98, 4.16], [0.0, 9.16, 5.1], [0.0, 6.34, 6.12], [2.11, 9.86, 7.12], [2.1, 7.04, 8.08], [0.0, 10.55, 9.23], [0.0, 7.78, 10.13], [2.14, 11.12, 10.95], [2.07, 8.44, 12.22], [2.08, 11.05, 13.48], [-0.0, 6.99, 12.52], [0.0, 10.54, 15.14], [2.12, 7.0, 16.39], [2.11, 9.82, 17.29], [0.0, 6.34, 18.3], [0.0, 9.14, 19.33], [-0.0, 11.96, 20.26], [2.11, 8.44, 21.49], [2.11, 11.23, 22.24], [4.22, 4.91, 2.19], [4.22, 2.12, 2.94], [2.11, 5.65, 4.17], [2.11, 2.83, 5.1], [2.11, 0.02, 6.12], [4.22, 3.53, 7.12], [4.23, 0.71, 8.08], [2.1, 4.24, 9.27], [2.11, 1.45, 10.05], [4.19, 4.8, 10.95], [4.26, 2.12, 12.23], [4.25, 4.72, 13.48], [2.14, 1.43, 14.4], [2.05, 4.21, 15.13], [4.21, 0.68, 16.39], [4.22, 3.49, 17.29], [2.11, -0.01, 18.31], [2.11, 2.81, 19.34], [2.11, 5.63, 20.27], [4.22, 2.12, 21.49], [4.22, 4.9, 22.24], [6.33, 11.24, 2.19], [6.33, 8.45, 2.94], [4.22, 11.98, 4.17], [4.22, 9.16, 5.1], [4.22, 6.35, 6.12], [6.33, 9.86, 7.13], [6.33, 7.06, 8.06], [4.23, 10.57, 9.27], [4.22, 7.78, 10.05], [6.33, 11.25, 11.06], [6.33, 8.46, 12.22], [6.33, 11.07, 13.51], [4.19, 7.76, 14.4], [4.28, 10.54, 15.13], [6.33, 6.98, 16.38], [6.33, 9.82, 17.31], [4.22, 6.32, 18.32], [4.22, 9.14, 19.34], [4.22, 11.96, 20.27], [6.33, 8.44, 21.49], [6.33, 11.23, 22.24], [0.0, 9.95, 2.66], [0.0, 7.02, 3.69], [2.11, 10.54, 4.65], [2.11, 7.79, 5.57], [0.0, 11.24, 6.66], [0.0, 8.48, 7.58], [2.11, 12.0, 8.54], [2.1, 9.06, 9.55], [2.1, 6.4, 10.58], [0.0, 9.91, 11.94], [2.14, 6.37, 13.91], [2.08, 9.0, 14.88], [2.12, 11.96, 15.88], [0.0, 8.46, 16.83], [0.0, 11.19, 17.78], [2.11, 7.77, 18.89], [2.11, 10.52, 19.78], [0.0, 7.0, 20.74], [0.0, 9.95, 21.77], [2.11, 3.63, 2.65], [2.11, 0.69, 3.69], [4.22, 4.21, 4.65], [4.22, 1.46, 5.57], [2.11, 4.91, 6.67], [2.12, 2.16, 7.58], [4.22, 5.68, 8.54], [4.23, 2.74, 9.55], [4.22, 0.07, 10.58], [2.1, 3.53, 12.11], [2.08, 0.59, 12.22], [4.19, 0.05, 13.91], [4.25, 2.67, 14.88], [4.21, 5.63, 15.88], [2.1, 2.13, 16.86], [2.1, 4.86, 17.77], [4.22, 1.45, 18.89], [4.22, 4.19, 19.78], [2.11, 0.67, 20.74], [2.11, 3.62, 21.78], [4.22, 9.96, 2.65], [4.22, 7.02, 3.69], [6.33, 10.54, 4.65], [6.33, 7.79, 5.56], [4.22, 11.23, 6.67], [4.21, 8.48, 7.58], [6.33, 11.99, 8.56], [6.33, 9.1, 9.6], [6.33, 6.39, 10.53], [4.23, 9.85, 12.12], [4.24, 6.92, 12.22], [6.33, 6.39, 13.88], [6.33, 8.96, 14.92], [6.33, 11.98, 15.91], [4.23, 8.46, 16.86], [4.22, 11.18, 17.77], [6.33, 7.76, 18.87], [6.33, 10.52, 19.78], [4.22, 7.0, 20.74], [4.22, 9.95, 21.78]], "top_of_the_easiest_route_A": [[0.0, 10.54, 0.0], [0.0, 7.88, 1.26], [0.0, 7.88, 23.16], [2.11, 4.21, 0.0], [2.11, 1.55, 1.26], [2.11, 1.55, 23.16], [4.22, 10.54, 0.0], [4.22, 7.88, 1.26], [4.22, 7.88, 23.16], [2.11, 9.14, 0.0], [2.11, 12.05, 0.0], [0.0, 12.6, 1.67], [0.0, 12.6, 22.76], [4.22, 2.82, 0.0], [4.22, 5.72, 0.0], [2.11, 6.27, 1.67], [2.11, 6.27, 22.76], [6.33, 9.14, 0.0], [6.33, 12.05, 0.0], [4.22, 12.6, 1.67], [4.22, 12.6, 22.76], [2.1, 11.23, 2.19], [2.1, 8.44, 2.95], [-0.02, 11.96, 4.17], [-0.02, 9.13, 5.11], [-0.02, 6.32, 6.12], [2.08, 9.82, 7.16], [2.09, 6.98, 8.13], [-0.04, 10.54, 9.3], [-0.06, 7.76, 10.07], [2.13, 11.11, 10.96], [2.21, 8.62, 12.24], [2.09, 11.14, 13.5], [0.06, 7.7, 14.12], [0.05, 10.57, 15.13], [2.14, 7.04, 16.4], [2.12, 9.86, 17.3], [0.02, 6.36, 18.29], [0.02, 9.15, 19.3], [0.02, 11.97, 20.26], [2.12, 8.45, 21.49], [2.12, 11.24, 22.24], [4.21, 4.9, 2.19], [4.21, 2.11, 2.94], [2.09, 5.64, 4.17], [2.09, 2.82, 5.11], [2.08, -0.01, 6.13], [4.19, 3.49, 7.14], [4.17, 0.68, 8.08], [2.06, 4.3, 9.52], [2.08, 1.46, 10.02], [4.07, 4.8, 10.9], [4.19, 2.14, 12.19], [4.27, 4.8, 13.43], [2.13, 1.45, 14.39], [2.16, 4.2, 15.23], [4.26, 0.71, 16.33], [4.26, 3.52, 17.28], [2.13, 0.02, 18.32], [2.13, 2.82, 19.33], [2.12, 5.64, 20.26], [4.23, 2.12, 21.48], [4.23, 4.91, 22.24], [6.32, 11.23, 2.19], [6.32, 8.44, 2.94], [4.2, 11.96, 4.17], [4.2, 9.14, 5.1], [4.19, 6.32, 6.1], [6.3, 9.84, 7.16], [6.31, 6.99, 8.03], [4.18, 10.52, 9.32], [4.12, 7.64, 9.98], [6.32, 10.97, 10.87], [6.31, 8.43, 12.19], [6.4, 11.23, 13.38], [4.27, 7.8, 14.4], [4.23, 10.59, 15.18], [6.35, 7.06, 16.35], [6.35, 9.86, 17.3], [4.24, 6.35, 18.3], [4.24, 9.16, 19.33], [4.24, 11.98, 20.26], [6.34, 8.45, 21.48], [6.34, 11.24, 22.23], [-0.01, 9.95, 2.66], [-0.02, 7.01, 3.69], [2.09, 10.51, 4.66], [2.09, 7.76, 5.61], [-0.02, 11.18, 6.66], [-0.02, 8.44, 7.6], [2.07, 11.97, 8.56], [2.05, 9.01, 9.61], [-0.02, 9.79, 12.06], [1.01, 6.61, 11.81], [2.23, 6.36, 14.03], [2.13, 9.04, 14.88], [2.14, 12.01, 15.9], [0.03, 8.47, 16.74], [0.02, 11.24, 17.75], [2.13, 7.79, 18.88], [2.12, 10.53, 19.78], [0.02, 7.02, 20.73], [0.01, 9.95, 21.76], [2.1, 3.62, 2.66], [2.09, 0.68, 3.69], [4.2, 4.18, 4.65], [4.2, 1.43, 5.57], [2.09, 4.88, 6.68], [2.08, 2.14, 7.58], [4.23, 5.61, 8.49], [4.21, 2.69, 9.57], [4.23, 0.07, 10.61], [2.1, 3.5, 12.49], [2.1, 0.62, 12.2], [4.25, 0.07, 13.81], [4.3, 2.71, 14.81], [4.26, 5.65, 15.88], [2.14, 2.14, 16.86], [2.14, 4.89, 17.78], [4.24, 1.45, 18.85], [4.24, 4.2, 19.77], [2.12, 0.69, 20.75], [2.12, 3.62, 21.78], [4.21, 9.95, 2.66], [4.2, 7.01, 3.68], [6.31, 10.51, 4.66], [6.31, 7.77, 5.56], [4.19, 11.2, 6.68], [4.19, 8.45, 7.56], [6.26, 12.0, 8.54], [6.22, 8.91, 9.54], [6.3, 6.37, 10.55], [4.31, 9.93, 12.53], [4.14, 6.97, 12.2], [6.33, 6.42, 13.86], [6.36, 9.14, 14.82], [6.36, 11.99, 15.85], [4.24, 8.5, 16.85], [4.24, 11.24, 17.76], [6.35, 7.79, 18.86], [6.35, 10.54, 19.77], [4.24, 7.02, 20.74], [4.23, 9.96, 21.77]]}, "notes_on_the_results": {"doubts": ["For the Al vacancy, in the perfect crystal: the final single point at its lowest form is magnetic, which lowers it by 0.44 eV in r²SCAN, 0.11 eV in PBEsol and 0.19 eV in RPBE, and it wasn't relaxed in that state.", "For the Al vacancy, in the perfect crystal: the final single point at its highest point in any direction is magnetic, which lowers it by 0.10 eV in r²SCAN, and it wasn't relaxed in that state."]}, "run_times": ["search for forms and paths on the learned potential PET-MAD (143 atoms): 4,894 s on 16 vCPUs (AMD EPYC).", "r²SCAN relaxations of forms, paths and saddles in the DFT code, 29 runs (127 to 143 atoms): 91 to 1,149 s each on 8 vCPUs (AMD EPYC, Intel Xeon).", "search for forms and paths on the learned potential PET-MAD, 10 runs (127 to 143 atoms): 3 to 3,235 s each on 8 vCPUs (AMD EPYC).", "r²SCAN single point, with a search for lower electronic states, in the DFT code, 29 runs (127 to 144 atoms): 28 to 66 s each on one H200.", "PBEsol stresses of the perfect crystal, for its lattice, in the DFT code (2 atoms): 5 s on 16 vCPUs (AMD EPYC).", "PBEsol single point, with a search for lower electronic states, in the DFT code, 8 runs (127 to 144 atoms): 16 to 20 s each on one H200.", "RPBE stresses of the perfect crystal, for its lattice, in the DFT code (2 atoms): 5 s on 16 vCPUs (AMD EPYC).", "RPBE single point, with a search for lower electronic states, in the DFT code, 8 runs (127 to 144 atoms): 17 to 26 s each on one H200."]}